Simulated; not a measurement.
{"formula": "AcTiO2N", "space_group": "P2_1", "property": "Bader charges", "method": {"name": "r²SCAN, with Bader's analysis of the density", "program": "our DFT code", "known_error": "In our tests on over 100 crystals, our DFT code's and VASP's mean charges of an element differed by 0.01 e in the median, and by about 0.3 e at most, in perchlorates, where our DFT code's match a calculation with all the electrons."}, "notes": ["Sites are numbered by element in the order of the structure's list, and are given only where an element's atoms differ by 0.05 e or more.", "A Bader charge is not an oxidation state: in a salt it's usually smaller, and in an alloy it also counts how the atoms share the space.", "Our own script averages the atoms' charges, and gives any maximum of the density on a bond between two like atoms of a non-metal or metalloid to those atoms.", "The values leave out spin–orbit coupling.", "The remaining notes are on the crystal's structure and ground state.", "The gap in r²SCAN is typically 20 to 30% too narrow, by our tests."], "values": {"mean_charges_e": {"Ac": 2.22, "Ti": 2.18, "O": -1.38, "N": -1.63}, "charges_of_unlike_sites_e": {"Ti1": 2.21, "Ti2": 2.15}, "mean_basin_volumes_Å3": {"Ac": 20.0, "Ti": 7.0, "O": 12.3, "N": 12.9}}, "structure": {"cell": {"a": 5.651, "b": 5.646, "c": 8.092, "beta": 90.2}, "sites": [["Ac", "2a", 0.2444, 0, 0.2567], ["Ac", "2a", 0.2474, 0.0023, 0.7426], ["Ti", "2a", 0.2502, 0.4989, 0.0169], ["Ti", "2a", 0.2678, 0.5042, 0.4989], ["O", "2a", 0.0274, 0.2048, 0.495], ["O", "2a", 0.0334, 0.774, 0.9944], ["O", "2a", 0.2404, 0.4767, 0.7502], ["O", "2a", 0.4671, 0.208, 0.0054], ["N", "2a", 0.2467, 0.501, 0.2443], ["N", "2a", 0.4763, 0.7621, 0.5047]], "relaxed_in": "r²SCAN", "starting_structure": "a guess, made by putting other elements into another crystal's structure, and relaxing or resizing it with learned potentials"}, "ground_state": {"method": "r²SCAN", "program": "our DFT code", "energy_above_hull_meV_per_atom": 0, "magnetic_order": "none"}, "run_times": {"this_property": ["Our DFT code, r²SCAN single point with Bader charges (20 atoms, 150 k-points): 44 s on 16 vCPUs (Intel Xeon)."]}}